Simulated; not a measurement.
{"material": "amorphous Si₅₈Y₃₇Ti₅ oxide", "family": "silicate, aluminate and oxynitride glasses", "design": {"Al": 0, "Mg": 0, "Sr": 0, "La": 0, "Y": 37, "Sc": 0, "Ta": 0, "Ti": 5, "nitrogen": 0}, "nominal_atomic_percent": {"Si": 20.6, "Y": 13.14, "Ti": 1.78, "O": 64.48}, "method": "One small cell of this glass, which a learned potential quenched from the melt. r²SCAN in the DFT code relaxed the atoms without spin, in a cell whose volume the potential had set, and HSE06 was run on the result. A gap lies between a cell's highest filled and lowest empty levels at Γ, so tail and defect states count. The formation energy is from the elements' crystals and O₂ and N₂ molecules, with no correction. The quench is many orders of magnitude faster than any real melt's, and the glass has no hydrogen or pores, so a deposited film may be denser or lighter. This composition may crystallise or unmix when it is really melted.", "check_against_measurements": "None of these values has been checked against measurements.", "atoms_in_the_cell": {"O": 51, "Si": 16, "Ti": 2, "Y": 10}, "shows_crystalline_order": false, "formation_energy_ev_per_atom": -3.26, "r2scan_gap_ev": 3.396, "hse06_gap_ev": 4.75, "relaxation": {"converged": true, "steps": 9, "energy_change_ev": -0.147, "largest_force_left_ev_per_angstrom": 0.021}, "structure_from_the_learned_potential": {"cubic_cell_side_angstrom": 10.3, "positions_angstrom": {"O": [[3.435, 1.471, 0.789], [4.768, 2.716, 8.654], [6.348, 3.956, 0.012], [7.816, 9.219, 7.05], [6.885, 1.555, 10.062], [4.631, 7.345, 2.877], [5.349, 5.549, 8.534], [7.393, 3.104, 7.913], [1.762, 3.778, 1.714], [4.488, 6.225, 6.148], [2.081, 1.626, 6.125], [1.26, 3.524, 4.361], [3.544, 2.58, 3.552], [9.187, 1.056, 8.269], [3.784, 9.231, 0.197], [5.59, 2.536, 5.363], [8.001, 9.875, 4.336], [0.936, 9.038, 6.589], [1.297, 7.809, 4.412], [0.608, 4.808, 8.931], [3.991, 5.129, 0.502], [2.057, 4.104, 6.822], [3.233, 9.825, 2.727], [9.176, 3.143, 10.299], [6.495, 8.001, 4.966], [1.771, 6.923, 1.845], [4.464, 7.939, 8.292], [7.856, 5.16, 4.76], [1.156, 2.13, 8.977], [2.964, 10.195, 8.193], [9.13, 0.586, 1.977], [10.057, 6.089, 3.241], [8.799, 6.578, 0.471], [10.0, 3.07, 6.512], [7.499, 6.739, 2.729], [9.164, 7.735, 5.363], [4.28, 10.17, 5.257], [5.846, 1.319, 2.919], [8.605, 4.345, 2.298], [0.249, 0.492, 4.191], [0.656, 6.361, 6.67], [6.11, 6.542, 0.587], [5.449, 10.282, 8.439], [9.672, 9.433, 9.999], [8.392, 2.096, 3.915], [1.352, 10.225, 0.898], [7.255, 8.818, 0.885], [10.115, 8.568, 2.302], [3.232, 5.147, 3.388], [2.785, 6.076, 8.261], [5.869, 3.919, 3.149]], "Si": [[0.394, 7.726, 5.855], [1.239, 3.005, 5.919], [7.498, 7.256, 1.106], [8.497, 5.568, 3.324], [6.345, 2.762, 9.118], [9.066, 0.658, 3.683], [2.407, 3.719, 3.216], [10.099, 9.765, 1.203], [5.478, 5.319, 10.109], [0.67, 7.382, 2.946], [2.991, 10.3, 1.203], [4.276, 6.466, 7.697], [5.189, 2.568, 3.752], [7.84, 8.705, 5.547], [1.468, 5.365, 7.668], [4.187, 9.393, 8.906]], "Ti": [[3.514, 6.296, 1.986], [9.731, 2.73, 8.622]], "Y": [[4.308, 1.307, 6.88], [2.156, 10.101, 4.743], [7.498, 2.561, 1.708], [2.854, 3.108, 10.002], [10.142, 4.946, 0.784], [0.793, 10.258, 8.452], [7.573, 9.92, 9.137], [5.421, 9.475, 3.558], [5.646, 5.993, 4.391], [7.831, 3.181, 5.722]]}}, "structure_relaxed_by_dft": {"cubic_cell_side_angstrom": 10.3, "positions_angstrom": {"O": [[3.45, 1.453, 0.841], [4.729, 2.693, 8.698], [6.36, 3.967, 10.297], [7.779, 9.298, 7.025], [6.887, 1.564, 10.071], [4.615, 7.288, 2.84], [5.275, 5.513, 8.537], [7.295, 3.043, 7.867], [1.81, 3.825, 1.716], [4.473, 6.201, 6.157], [2.132, 1.634, 6.101], [1.251, 3.481, 4.339], [3.558, 2.577, 3.557], [9.23, 1.072, 8.313], [3.754, 9.226, 0.181], [5.613, 2.539, 5.345], [7.965, 9.911, 4.319], [0.937, 9.023, 6.608], [1.275, 7.794, 4.428], [0.603, 4.756, 8.89], [4.034, 5.155, 0.556], [2.056, 4.129, 6.768], [3.228, 9.801, 2.733], [9.191, 3.169, 10.271], [6.473, 8.026, 4.965], [1.755, 6.913, 1.865], [4.468, 7.942, 8.279], [7.844, 5.152, 4.742], [1.214, 2.098, 8.991], [2.982, 10.202, 8.159], [9.144, 0.588, 1.984], [10.036, 6.079, 3.239], [8.867, 6.632, 0.487], [10.023, 3.024, 6.515], [7.488, 6.737, 2.718], [9.134, 7.78, 5.369], [4.308, 10.171, 5.227], [5.839, 1.331, 2.907], [8.6, 4.361, 2.249], [0.234, 0.483, 4.224], [0.588, 6.349, 6.673], [6.2, 6.572, 0.483], [5.458, 10.277, 8.462], [9.656, 9.413, 10.015], [8.391, 2.119, 3.895], [1.352, 10.218, 0.89], [7.253, 8.843, 0.925], [10.123, 8.583, 2.328], [3.243, 5.128, 3.466], [2.731, 6.114, 8.239], [5.875, 3.929, 3.124]], "Si": [[0.363, 7.728, 5.866], [1.251, 2.989, 5.909], [7.537, 7.281, 1.108], [8.474, 5.559, 3.304], [6.313, 2.756, 9.125], [9.068, 0.671, 3.682], [2.417, 3.697, 3.227], [10.101, 9.763, 1.211], [5.499, 5.336, 10.114], [0.653, 7.377, 2.965], [2.983, 10.276, 1.211], [4.243, 6.462, 7.7], [5.206, 2.585, 3.74], [7.811, 8.751, 5.537], [1.442, 5.356, 7.639], [4.18, 9.4, 8.895]], "Ti": [[3.47, 6.231, 2.04], [9.813, 2.722, 8.641]], "Y": [[4.353, 1.296, 6.865], [2.16, 10.076, 4.779], [7.48, 2.575, 1.715], [2.892, 3.077, 10.038], [10.153, 4.961, 0.755], [0.815, 10.237, 8.503], [7.572, 9.946, 9.148], [5.433, 9.515, 3.522], [5.647, 6.011, 4.411], [7.847, 3.164, 5.735]]}}, "run_times": ["a learned potential's quench at 7 K/ps in LAMMPS, 4 melts to a run, 4 runs (397 atoms): 3,460 to 4,140 s each on 4 vCPUs (AMD EPYC).", "a learned potential's quench of 6 small cells in LAMMPS (79 atoms): 236 s on 4 vCPUs (AMD EPYC).", "r²SCAN relaxation, 6 runs (79 to 84 atoms): 36 to 75 s each on 16 vCPUs (AMD EPYC, Intel Xeon).", "r²SCAN single point, 6 runs (79 to 84 atoms): 6 to 13 s each on 16 vCPUs (AMD EPYC).", "HSE06 single point, 6 runs (79 to 84 atoms): 13 to 25 s each on 16 vCPUs (AMD EPYC, Intel Xeon)."]}